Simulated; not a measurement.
{"material": "I4/mmm TiAl₃(112) on C2/c ZnSiO₃(110)", "family": "metals on semiconductors and insulators", "design": {"substrate": "ZnSiO3", "film": "TiAl3", "fit": 1}, "method": "One abrupt interface between two stoichiometric slabs in vacuum, at 0 K, with the film strained to the substrate. Indices are on the axes of each space group's standard setting. Each crystal was relaxed beforehand in r²SCAN+rVV10 in VASP. The learned potential PET-MAD ranked its faces and endings, and with D3 chose the arrangement, and but for magnetic metals and some other magnets set the film's thinning and inner displacements and each slab's far face, which DFT holds as they are. r²SCAN+rVV10 in our DFT code (PAW, 480 eV, dipole correction) relaxed up to 6 Å on each side of the interface, and the same atoms of each slab alone, for up to three pairs of endings. The values are those of the pair with the highest work of separation less the cost of its two cuts, which is the potential's less what the bare slabs gain in DFT. Band edges are those of the unstrained bulk crystals in HSE06, plus any spin–orbit shift from r²SCAN in VASP, lined up by the atoms' potentials in each slab's middle, and followed to the interface along any field there.", "check_against_measurements": {"summary": "The barriers were compared with published measurements on 249 pairs, whatever face was measured and with a pair's two barriers related by its measured gap, and were 0.45 eV off for electrons and 0.53 for holes (root mean square), with the largest misses on wide gaps. Their differences between two substrates under one metal beat predicting none, though for electrons only narrowly without the gaps of over 5 eV, but those between two metals on one substrate didn't: they were 0.44 eV off against 0.38, though 70% of those measured at 0.2 eV or more had the right sign. The works were compared with those of 62 pairs, mostly from liquid drops on ceramics or glass and then raised by 28% (the median by which the solid metals' calculated surface energies exceed their liquids' measured surface tensions), and were 0.76 J/m² too high on average, most of all on nitrides, SiC and diamond, and their differences were worse than predicting none (1.04 against 0.54 J/m²). The dipole is unchecked. Where two metals' barriers were calculated to differ by 0.65 eV or more, the measured difference was typically a third of that, so a ranking of metals is the calculation's, and may not hold in real contacts. The 25 electron barriers that were calculated at 0.6 eV or less, with 1.5 eV or more for holes, were 0.5 eV too low on average. About a fifth of the library was added after this comparison: most of its magnets, ordered alloys and semimetals, every crystal of over 24 atoms, and those with Pr, Nd or a noble gas. Eleven electron barriers with those metals, seven of them Cr's, were then 0.77 eV off, or 0.43 without Cr on BN, which was 2.2 eV too low. Three more were stopped unfinished.", "properties": {"electron barrier": {"bar": "missed, with an error in a change of substrate of 0.63 eV, against a bar of 0.40 and 1.31 for predicting no change", "least_change_taken_as_resolved": "0.65 eV"}, "hole barrier": {"bar": "missed, with an error in a change of substrate of 0.80 eV, against a bar of 0.40 and 1.71 for predicting no change", "least_change_taken_as_resolved": "0.8 eV"}}, "failed": {"a barrier's change between two metals on one substrate": "an error of 0.44 eV, against a bar of 0.40 and 0.38 for predicting no change", "work of separation": "an error in a change of 1.04 J/m², against a bar of 0.45 and 0.54 for predicting no change"}}, "known_limit": "Against measurements of liquid metals on crystals with a gap, this method's works of separation did worse than predicting no change. They are those of ideal, clean faces, and can be many times the measured ones, above all on diamond, SiC and nitrides.", "warnings": ["Nothing tests how far the two crystals would react in time, or whether this interface could be grown. Other faces, endings or oxygen contents can give very different values."], "substrate": {"formula": "ZnSiO3", "space_group": "C2/c", "lattice_lengths_A": [9.714, 9.108, 5.284], "face": "(110)", "cells_in_the_ending": 1, "outer_planes_before_relaxing": "O, ZnO at 0.5 Å, ZnSiO at 1.2 Å, O at 1.9 Å", "on_the_relaxed_bare_face": "each element's outermost atom lies at a depth of 0.0 Å for O, 0.6 Å for Zn and 1.0 Å for Si", "hse06_gap_eV": 5.55, "r2scan_rvv10_gap_without_spin_orbit_coupling_eV": 4.15, "spin_orbit_coupling_included": true, "bare_ionisation_energy_eV": 9.29, "bare_electron_affinity_eV": 3.74}, "film": {"formula": "TiAl3", "space_group": "I4/mmm", "lattice_lengths_A": [3.816, 3.816, 8.548], "face": "(112)", "cells_in_the_ending": 1, "outer_planes_before_relaxing": "TiAl₃, TiAl₃ at 2.3 Å", "on_the_relaxed_bare_face": "each element's outermost atom lies at a depth of 0.0 Å for Al and 0.2 Å for Ti", "note": "The lattice lengths are the unstrained crystal's, and the bare levels the strained film's.", "bare_work_function_eV": 4.29}, "fit": "4 cells of TiAl₃(112) on 3 of ZnSiO₃(110), with [1-10] along [001], in 101.9 Å² and 276 atoms; the film is strained by −2.1% and −4.7% in the plane and +0.8% along its normal", "values": {"electron_barrier_eV": 1.79, "hole_barrier_eV": 3.76, "work_of_separation_J_per_m2": 1.42, "shortest_distance_across_A": 1.89, "interface_dipole_eV": -1.24}, "standard_errors": {}, "definitions": {"electron_barrier_eV": "The substrate's conduction edge less the Fermi level.", "hole_barrier_eV": "The Fermi level less the substrate's valence edge.", "work_of_separation_J_per_m2": "The energy to part the interface into two relaxed slabs, with the film still strained.", "shortest_distance_across_A": "The shortest distance between an atom of the substrate and one of the film.", "interface_dipole_eV": "How far joining raises the film's levels against the substrate's, from where a common vacuum level puts them."}, "search": ["the learned potential PET-MAD, with D3's dispersion, relaxed 32 placings, and has a work of separation of 1.57 J/m² for this one", "ZnSiO₃ ends, before relaxing and in one cell of its face, in O, ZnO at 0.5 Å, ZnSiO at 1.2 Å, O at 1.9 Å", "TiAl₃ ends, before relaxing and in one cell of its face, in TiAl₃, TiAl₃ at 2.3 Å"], "other_endings": [], "bonding": "shortest distance across 1.89 Å (Al–O, the film's atom first); contacts within 1.17 times their covalent radii and 0.7 Å of both atoms' shortest: Al–O 4.9 per nm² at 1.89–1.95 Å, Ti–O 4.9 per nm² at 2.09–2.59 Å, Al–Zn 6.9 per nm² at 2.55–2.78 Å, Ti–Zn 2.9 per nm² at 2.65–2.76 Å", "structure": {"cell_A": [[5.284, 0.0, 0.0], [0.055, 19.278, 0.0], [0.0, 0.0, 46.08]], "symbols": "O Zn O O Si Zn O O O Si Si O O O Zn Si O O Zn O O Zn O O Si Zn O O O Si Si O O O Zn Si O O Zn O O Zn O O Si Zn O O O Si Si O O O Zn Si O O Zn O O Zn O O Si Zn O O O Si Si O O O Zn Si O O Zn O O Zn O O Si Zn O O O Si Si O O O Zn Si O O Zn O O Zn O O Si Zn O O O Si Si O O O Zn Si O O Zn O O Zn O O Si Zn O O O Si Si O O O Zn Si O O Zn O O Zn O O Si Zn O O O Si Si O O O Zn Si O O Zn O O Zn O O Si Zn O O O Si Si O O O Zn Si O O Zn O Ti Al Al Al Ti Al Al Al Ti Al Al Al Ti Al Al Al Ti Al Al Al Ti Al Al Al Ti Al Al Al Ti Al Al Al Ti Al Al Al Ti Al Al Al Ti Al Al Al Ti Al Al Al Ti Al Al Al Ti Al Al Al Ti Al Al Al Ti Al Al Al Ti Al Al Al Ti Al Al Al Ti Al Al Al Ti Al Al Al Ti Al Al Al Ti Al Al Al Ti Al Al Al Ti Al Al Al", "substrate_atoms": 180, "positions_from_the_learned_potential_A": [[0.34, 5.27, 6.99], [1.43, 0.52, 7.64], [0.41, 2.44, 7.5], [3.28, 6.35, 8.42], [0.43, 4.02, 7.97], [4.29, 1.72, 8.67], [1.71, 4.19, 8.99], [2.53, 1.09, 9.2], [4.34, 3.98, 8.97], [3.08, 5.01, 9.28], [2.09, 1.4, 10.72], [0.55, 2.02, 10.7], [2.98, 5.38, 10.85], [3.22, 2.47, 11.24], [1.37, 4.83, 11.69], [4.73, 2.44, 11.85], [2.11, 0.18, 11.8], [5.1, 3.92, 12.35], [4.02, 5.7, 12.56], [4.78, 1.28, 12.98], [2.35, 5.03, 13.48], [3.12, 0.61, 13.9], [2.04, 2.39, 14.11], [4.99, 6.12, 14.57], [2.35, 3.88, 14.63], [0.48, 1.47, 14.75], [3.81, 3.9, 15.35], [4.2, 0.83, 15.67], [1.17, 4.26, 15.71], [4.99, 4.98, 15.73], [3.89, 1.36, 17.16], [2.42, 2.08, 17.18], [4.68, 5.51, 17.22], [5.07, 2.44, 17.54], [3.12, 4.87, 18.14], [1.25, 2.46, 18.25], [3.89, 0.21, 18.32], [1.56, 3.95, 18.78], [0.48, 5.73, 18.99], [1.24, 1.31, 19.41], [4.09, 5.06, 19.91], [4.86, 0.64, 20.32], [3.87, 2.42, 20.5], [1.44, 6.18, 21.01], [4.04, 3.92, 21.06], [2.28, 1.56, 21.1], [0.13, 4.03, 21.93], [0.77, 0.95, 22.05], [2.74, 4.15, 22.02], [1.38, 5.03, 22.17], [0.49, 1.33, 23.57], [4.24, 1.91, 23.62], [1.22, 5.65, 23.66], [1.65, 2.37, 24.12], [5.18, 5.18, 25.08], [3.18, 2.64, 24.58], [0.41, 0.1, 24.6], [3.57, 4.18, 24.69], [2.38, 5.67, 25.26], [3.36, 2.07, 26.15], [3.88, 11.69, 6.99], [4.97, 6.94, 7.64], [3.95, 8.87, 7.5], [1.54, 12.78, 8.42], [3.97, 10.44, 7.97], [2.55, 8.15, 8.67], [5.25, 10.61, 8.99], [0.79, 7.51, 9.2], [2.6, 10.4, 8.97], [1.34, 11.44, 9.28], [0.34, 7.82, 10.72], [4.1, 8.44, 10.7], [1.23, 11.81, 10.85], [1.47, 8.9, 11.24], [4.91, 11.25, 11.69], [2.99, 8.87, 11.85], [0.37, 6.61, 11.8], [3.36, 10.35, 12.35], [2.27, 12.12, 12.56], [3.04, 7.7, 12.98], [0.61, 11.46, 13.48], [1.38, 7.04, 13.9], [0.29, 8.81, 14.11], [3.25, 12.55, 14.57], [0.6, 10.3, 14.63], [4.02, 7.89, 14.75], [2.07, 10.32, 15.35], [2.46, 7.26, 15.67], [4.71, 10.69, 15.71], [3.24, 11.4, 15.73], [2.15, 7.79, 17.16], [0.68, 8.5, 17.18], [2.94, 11.94, 17.22], [3.32, 8.87, 17.54], [1.38, 11.3, 18.14], [4.79, 8.89, 18.25], [2.14, 6.64, 18.32], [5.1, 10.38, 18.78], [4.02, 12.15, 18.99], [4.78, 7.73, 19.41], [2.35, 11.49, 19.91], [3.12, 7.07, 20.32], [2.07, 8.84, 20.57], [5.0, 12.61, 21.05], [2.36, 10.35, 21.08], [0.47, 7.96, 21.16], [3.82, 10.37, 21.79], [4.23, 7.3, 22.15], [1.17, 10.71, 22.14], [5.0, 11.43, 22.19], [3.98, 7.86, 23.63], [2.51, 8.57, 23.69], [4.76, 11.95, 23.7], [5.18, 8.93, 23.98], [3.55, 11.75, 25.29], [1.32, 8.85, 24.73], [3.99, 6.81, 24.88], [1.62, 10.21, 25.56], [0.67, 12.03, 25.28], [1.24, 7.71, 25.92], [2.13, 18.12, 6.99], [3.22, 13.37, 7.64], [2.21, 15.29, 7.5], [5.08, 19.2, 8.42], [2.23, 16.87, 7.97], [0.81, 14.58, 8.67], [3.51, 17.04, 8.99], [4.33, 13.94, 9.2], [0.86, 16.83, 8.97], [4.88, 17.86, 9.28], [3.89, 14.25, 10.72], [2.35, 14.87, 10.7], [4.77, 18.24, 10.85], [5.01, 15.32, 11.24], [3.17, 17.68, 11.69], [1.24, 15.3, 11.85], [3.91, 13.03, 11.8], [1.61, 16.78, 12.35], [0.53, 18.55, 12.56], [1.3, 14.13, 12.98], [4.15, 17.88, 13.48], [4.92, 13.46, 13.9], [3.83, 15.24, 14.11], [1.51, 18.98, 14.57], [4.14, 16.73, 14.63], [2.27, 14.32, 14.75], [0.33, 16.75, 15.35], [0.71, 13.68, 15.67], [2.97, 17.11, 15.71], [1.5, 17.83, 15.73], [0.41, 14.22, 17.16], [4.22, 14.93, 17.18], [1.19, 18.36, 17.22], [1.58, 15.29, 17.54], [4.92, 17.72, 18.14], [3.05, 15.31, 18.25], [0.4, 13.07, 18.32], [3.36, 16.81, 18.78], [2.27, 18.58, 18.99], [3.04, 14.16, 19.41], [0.61, 17.91, 19.91], [1.38, 13.49, 20.32], [0.32, 15.28, 20.53], [3.27, 19.02, 21.05], [0.59, 16.77, 21.07], [4.04, 14.39, 21.12], [2.03, 16.8, 21.82], [2.47, 13.87, 22.04], [4.67, 17.09, 22.15], [3.22, 17.85, 22.18], [2.2, 14.17, 23.58], [0.74, 14.88, 23.8], [2.92, 18.33, 23.7], [3.38, 15.18, 24.13], [1.59, 17.92, 25.14], [4.84, 15.33, 24.78], [2.19, 12.85, 24.48], [5.1, 16.85, 25.3], [4.08, 18.6, 25.2], [4.87, 14.47, 26.21], [2.2, 0.79, 38.96], [4.84, 0.68, 39.09], [0.95, 17.61, 39.02], [3.54, 17.61, 39.03], [4.85, 2.15, 36.71], [2.2, 2.18, 36.68], [3.58, 19.03, 36.72], [0.92, 19.03, 36.72], [2.25, 18.01, 34.41], [4.89, 18.01, 34.41], [0.89, 1.14, 34.41], [3.52, 1.15, 34.41], [4.84, 0.11, 32.11], [2.2, 0.11, 32.11], [3.53, 2.52, 32.11], [0.88, 2.52, 32.11], [2.21, 1.48, 29.8], [4.84, 1.48, 29.85], [0.93, 18.36, 29.83], [3.57, 18.36, 29.8], [4.91, 17.33, 27.47], [2.27, 17.32, 27.51], [3.53, 0.48, 27.5], [0.84, 0.47, 27.61], [2.21, 5.61, 38.96], [4.85, 5.5, 39.09], [0.91, 3.15, 39.02], [3.5, 3.15, 39.03], [4.86, 6.97, 36.71], [2.22, 7.0, 36.68], [3.54, 4.57, 36.72], [0.88, 4.57, 36.72], [2.21, 3.55, 34.41], [4.85, 3.56, 34.41], [0.9, 5.96, 34.41], [3.53, 5.97, 34.41], [4.85, 4.93, 32.11], [2.21, 4.93, 32.11], [3.55, 7.34, 32.11], [0.89, 7.34, 32.11], [2.2, 6.32, 29.8], [4.84, 6.32, 29.82], [0.87, 3.9, 29.83], [3.5, 3.89, 29.82], [4.81, 2.84, 27.59], [2.15, 2.86, 27.48], [3.54, 5.28, 27.65], [0.91, 5.18, 27.51], [2.22, 10.43, 38.96], [4.87, 10.32, 39.09], [0.92, 7.97, 39.02], [3.51, 7.97, 39.03], [4.87, 11.79, 36.71], [2.23, 11.82, 36.68], [3.55, 9.39, 36.72], [0.9, 9.39, 36.72], [2.22, 8.37, 34.41], [4.86, 8.37, 34.41], [0.92, 10.78, 34.41], [3.54, 10.78, 34.41], [4.87, 9.75, 32.11], [2.22, 9.75, 32.11], [3.56, 12.16, 32.11], [0.91, 12.16, 32.11], [2.24, 11.13, 29.76], [4.88, 11.12, 29.85], [0.92, 8.73, 29.7], [3.56, 8.71, 29.83], [4.9, 7.62, 27.41], [2.28, 7.76, 27.49], [3.63, 10.08, 27.54], [0.89, 10.22, 27.4], [2.24, 15.25, 38.96], [4.88, 15.14, 39.09], [0.93, 12.79, 39.02], [3.53, 12.79, 39.03], [4.89, 16.61, 36.71], [2.24, 16.64, 36.68], [3.57, 14.21, 36.72], [0.91, 14.21, 36.72], [2.24, 13.19, 34.41], [4.87, 13.19, 34.41], [0.93, 15.6, 34.41], [3.56, 15.6, 34.41], [4.88, 14.57, 32.11], [2.24, 14.57, 32.11], [3.57, 16.98, 32.11], [0.92, 16.98, 32.11], [2.23, 15.98, 29.88], [4.87, 15.93, 29.8], [0.91, 13.55, 29.82], [3.54, 13.55, 29.82], [4.81, 12.52, 27.62], [2.19, 12.62, 27.51], [3.51, 14.93, 27.54], [0.94, 14.93, 27.57]], "relaxed_positions_A": [[0.34, 5.27, 6.99], [1.43, 0.52, 7.64], [0.41, 2.44, 7.5], [3.28, 6.35, 8.42], [0.43, 4.02, 7.97], [4.29, 1.72, 8.67], [1.71, 4.19, 8.99], [2.53, 1.09, 9.2], [4.34, 3.98, 8.97], [3.08, 5.01, 9.28], [2.09, 1.4, 10.72], [0.55, 2.02, 10.7], [2.98, 5.38, 10.85], [3.22, 2.47, 11.24], [1.37, 4.83, 11.69], [4.73, 2.44, 11.85], [2.11, 0.18, 11.8], [5.1, 3.92, 12.35], [4.02, 5.7, 12.56], [4.78, 1.28, 12.98], [2.35, 5.03, 13.48], [3.12, 0.61, 13.9], [2.04, 2.39, 14.11], [4.99, 6.12, 14.57], [2.35, 3.88, 14.63], [0.48, 1.47, 14.75], [3.81, 3.9, 15.35], [4.2, 0.83, 15.67], [1.17, 4.26, 15.71], [4.99, 4.98, 15.73], [3.89, 1.36, 17.16], [2.42, 2.08, 17.18], [4.68, 5.51, 17.22], [5.07, 2.44, 17.54], [3.12, 4.87, 18.14], [1.25, 2.46, 18.25], [3.89, 0.21, 18.32], [1.56, 3.95, 18.78], [0.48, 5.73, 18.99], [1.24, 1.31, 19.41], [4.09, 5.06, 19.91], [4.86, 0.64, 20.32], [3.86, 2.42, 20.47], [1.43, 6.17, 20.99], [4.03, 3.91, 21.05], [2.29, 1.55, 21.11], [0.11, 4.03, 21.92], [0.76, 0.95, 22.04], [2.7, 4.12, 21.98], [1.36, 5.04, 22.16], [0.47, 1.36, 23.55], [4.21, 1.92, 23.58], [1.22, 5.67, 23.65], [1.62, 2.43, 24.07], [5.18, 5.2, 25.08], [3.16, 2.71, 24.51], [0.41, 0.14, 24.59], [3.59, 4.25, 24.52], [2.4, 5.65, 25.27], [3.33, 2.21, 26.09], [3.88, 11.69, 6.99], [4.97, 6.94, 7.64], [3.95, 8.87, 7.5], [1.54, 12.78, 8.42], [3.97, 10.44, 7.97], [2.55, 8.15, 8.67], [5.25, 10.61, 8.99], [0.79, 7.51, 9.2], [2.6, 10.4, 8.97], [1.34, 11.44, 9.28], [0.34, 7.82, 10.72], [4.1, 8.44, 10.7], [1.23, 11.81, 10.85], [1.47, 8.9, 11.24], [4.91, 11.25, 11.69], [2.99, 8.87, 11.85], [0.37, 6.61, 11.8], [3.36, 10.35, 12.35], [2.27, 12.12, 12.56], [3.04, 7.7, 12.98], [0.61, 11.46, 13.48], [1.38, 7.04, 13.9], [0.29, 8.81, 14.11], [3.25, 12.55, 14.57], [0.6, 10.3, 14.63], [4.02, 7.89, 14.75], [2.07, 10.32, 15.35], [2.46, 7.26, 15.67], [4.71, 10.69, 15.71], [3.24, 11.4, 15.73], [2.15, 7.79, 17.16], [0.68, 8.5, 17.18], [2.94, 11.94, 17.22], [3.32, 8.87, 17.54], [1.38, 11.3, 18.14], [4.79, 8.89, 18.25], [2.14, 6.64, 18.32], [5.1, 10.38, 18.78], [4.02, 12.15, 18.99], [4.78, 7.73, 19.41], [2.35, 11.49, 19.91], [3.12, 7.07, 20.32], [2.06, 8.84, 20.56], [5.0, 12.6, 21.03], [2.36, 10.34, 21.08], [0.47, 7.95, 21.17], [3.83, 10.36, 21.77], [4.22, 7.27, 22.14], [1.17, 10.71, 22.13], [4.99, 11.44, 22.18], [3.98, 7.86, 23.62], [2.51, 8.57, 23.64], [4.74, 11.97, 23.68], [5.19, 8.93, 23.91], [3.53, 11.76, 25.31], [1.32, 8.85, 24.68], [4.01, 6.87, 24.91], [1.6, 10.21, 25.52], [0.66, 12.06, 25.27], [1.25, 7.71, 25.87], [2.13, 18.12, 6.99], [3.22, 13.37, 7.64], [2.21, 15.29, 7.5], [5.08, 19.2, 8.42], [2.23, 16.87, 7.97], [0.81, 14.58, 8.67], [3.51, 17.04, 8.99], [4.33, 13.94, 9.2], [0.86, 16.83, 8.97], [4.88, 17.86, 9.28], [3.89, 14.25, 10.72], [2.35, 14.87, 10.7], [4.77, 18.24, 10.85], [5.01, 15.32, 11.24], [3.17, 17.68, 11.69], [1.24, 15.3, 11.85], [3.91, 13.03, 11.8], [1.61, 16.78, 12.35], [0.53, 18.55, 12.56], [1.3, 14.13, 12.98], [4.15, 17.88, 13.48], [4.92, 13.46, 13.9], [3.83, 15.24, 14.11], [1.51, 18.98, 14.57], [4.14, 16.73, 14.63], [2.27, 14.32, 14.75], [0.33, 16.75, 15.35], [0.71, 13.68, 15.67], [2.97, 17.11, 15.71], [1.5, 17.83, 15.73], [0.41, 14.22, 17.16], [4.22, 14.93, 17.18], [1.19, 18.36, 17.22], [1.58, 15.29, 17.54], [4.92, 17.72, 18.14], [3.05, 15.31, 18.25], [0.4, 13.07, 18.32], [3.36, 16.81, 18.78], [2.27, 18.58, 18.99], [3.04, 14.16, 19.41], [0.61, 17.91, 19.91], [1.38, 13.49, 20.32], [0.32, 15.29, 20.53], [3.28, 19.02, 21.05], [0.59, 16.78, 21.08], [4.05, 14.39, 21.13], [2.03, 16.82, 21.83], [2.45, 13.91, 22.02], [4.67, 17.1, 22.15], [3.22, 17.87, 22.2], [2.2, 14.18, 23.57], [0.75, 14.91, 23.82], [2.93, 18.37, 23.71], [3.38, 15.17, 24.13], [1.57, 17.91, 25.12], [4.83, 15.36, 24.79], [2.19, 12.81, 24.4], [5.07, 16.88, 25.29], [4.07, 18.67, 25.26], [4.87, 14.51, 26.23], [2.19, 0.73, 38.99], [4.83, 0.61, 39.12], [0.94, 17.55, 39.05], [3.53, 17.54, 39.06], [4.84, 2.09, 36.74], [2.2, 2.11, 36.71], [3.57, 18.96, 36.75], [0.92, 18.96, 36.75], [2.24, 17.95, 34.44], [4.88, 17.95, 34.44], [0.88, 1.08, 34.44], [3.51, 1.08, 34.44], [4.83, 0.04, 32.14], [2.19, 0.04, 32.14], [3.53, 2.45, 32.14], [0.87, 2.45, 32.14], [2.22, 1.41, 29.79], [4.85, 1.43, 29.85], [0.93, 18.3, 29.84], [3.58, 18.28, 29.86], [4.94, 17.27, 27.47], [2.29, 17.29, 27.49], [3.57, 0.35, 27.63], [0.84, 0.41, 27.6], [2.2, 5.55, 38.99], [4.84, 5.43, 39.12], [0.9, 3.09, 39.05], [3.49, 3.08, 39.06], [4.85, 6.91, 36.74], [2.21, 6.93, 36.71], [3.53, 4.5, 36.75], [0.87, 4.51, 36.75], [2.2, 3.49, 34.44], [4.84, 3.49, 34.44], [0.89, 5.9, 34.44], [3.52, 5.9, 34.44], [4.85, 4.86, 32.14], [2.2, 4.86, 32.14], [3.54, 7.27, 32.14], [0.89, 7.27, 32.14], [2.15, 6.26, 29.81], [4.8, 6.28, 29.81], [0.86, 3.83, 29.84], [3.48, 3.83, 29.85], [4.75, 2.77, 27.52], [2.12, 2.81, 27.45], [3.49, 5.23, 27.67], [0.86, 5.1, 27.51], [2.22, 10.37, 38.99], [4.86, 10.25, 39.12], [0.91, 7.91, 39.05], [3.51, 7.9, 39.06], [4.87, 11.73, 36.74], [2.22, 11.75, 36.71], [3.54, 9.32, 36.75], [0.89, 9.33, 36.75], [2.21, 8.31, 34.44], [4.85, 8.31, 34.44], [0.91, 10.72, 34.44], [3.54, 10.72, 34.44], [4.86, 9.68, 32.14], [2.21, 9.68, 32.14], [3.55, 12.09, 32.14], [0.9, 12.09, 32.14], [2.23, 11.05, 29.78], [4.87, 11.07, 29.87], [0.89, 8.67, 29.67], [3.51, 8.64, 29.86], [4.89, 7.54, 27.26], [2.26, 7.73, 27.47], [3.66, 10.02, 27.59], [0.93, 10.21, 27.33], [2.23, 15.19, 38.99], [4.87, 15.07, 39.12], [0.93, 12.73, 39.05], [3.52, 12.72, 39.06], [4.88, 16.55, 36.74], [2.24, 16.57, 36.71], [3.56, 14.14, 36.75], [0.9, 14.14, 36.75], [2.23, 13.13, 34.44], [4.87, 13.13, 34.44], [0.92, 15.54, 34.44], [3.55, 15.54, 34.44], [4.87, 14.5, 32.14], [2.23, 14.5, 32.14], [3.57, 16.91, 32.14], [0.91, 16.91, 32.14], [2.23, 15.91, 29.86], [4.87, 15.88, 29.82], [0.9, 13.47, 29.86], [3.54, 13.48, 29.85], [4.82, 12.46, 27.63], [2.19, 12.58, 27.53], [3.53, 14.87, 27.6], [0.92, 14.85, 27.61]], "largest_force_eV_per_A": 0.07}, "run_times": ["structure search with the learned potential PET-MAD and D3 (276 atoms): 711 s on 16 vCPUs (Intel Xeon).", "r²SCAN+rVV10 potentials and edges of a bulk crystal in our DFT code (20 atoms): 7 s on 16 vCPUs (AMD EPYC).", "HSE06 band edges of a bulk crystal in our DFT code (20 atoms): 13 s on 16 vCPUs (AMD EPYC).", "r²SCAN+rVV10 relaxation of a slab in our DFT code, 3 runs (96 to 276 atoms): 96 to 1,405 s each on 16 vCPUs (AMD EPYC).", "r²SCAN+rVV10 single point of a slab in our DFT code (276 atoms): 282 s on 60 vCPUs (AMD EPYC).", "r²SCAN+rVV10 single point of a slab in our DFT code, 2 runs (96 to 180 atoms): 48 to 143 s each on 16 vCPUs (AMD EPYC)."]}